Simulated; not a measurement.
{"series": "Pairs of an interstitial H with a defect on a site of In in In0.5Ga0.5As ordered in (001) planes, at the charge 0", "what_changes": "the partner", "about": "These values are gathered from the members' own records, and the series may have further members that aren't given here. A pair of members is compared in the methods that have both. The methods disagree on it if two put it in opposite orders, each by more than any stated margin, and it's otherwise too close to tell if one is within that margin. Signs are counted likewise. A percentage is null where the mean size is within the margin. Agreement between methods doesn't show that they're right.", "quantities": [{"quantity": "the relaxation volume, in Å³", "methods_and_checks": ["Plane-wave PAW DFT, from supercells' stresses, with each method on its own lattice. Against measurements, and as a share of their mean size, HSE06 missed the volumes of 12 dopants in Si, Ge, GaAs and diamond by 20% on average, the pressure shifts of 16 levels in Si, Ge, GaAs and InP by 19%, and the traceless dipoles of 6 defects in Si and diamond by 26%, with every clear sign right. Most of those levels' shifts are largely the band's own. No other host was checked, and so no oxide or nitride."], "members": [{"member": "Si on a site of In", "HSE06": -12.2, "DD-r²SCAN": -11.7, "r²SCAN": -11.8}, {"member": "a vacancy of In", "HSE06": -22.5, "DD-r²SCAN": -19.4, "r²SCAN": -19.1}], "agreement": {"margin": 0.7, "all methods": {"on_each_member's_sign": {"agree": 2, "disagree": 0}, "on_each_pair's_order": {"agree": 1, "disagree": 0}}, "DD-r²SCAN against HSE06": {"on_each_member's_sign": {"agree": 2, "disagree": 0}, "on_each_pair's_order": {"agree": 1, "disagree": 0}, "mean_difference": 1.8, "mean_absolute_difference_as_percent_of_the_mean_size": 10.4, "mean_absolute_difference_in_changes_between_members_as_percent_of_their_mean_size": 25.2}, "r²SCAN against HSE06": {"on_each_member's_sign": {"agree": 2, "disagree": 0}, "on_each_pair's_order": {"agree": 1, "disagree": 0}, "mean_difference": 1.9, "mean_absolute_difference_as_percent_of_the_mean_size": 11.0, "mean_absolute_difference_in_changes_between_members_as_percent_of_their_mean_size": 29.1}}}]}